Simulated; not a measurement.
{"property": "binding of a point defect to a dislocation", "host": "Au", "host_structure": "fcc", "dislocation": "1/2⟨110⟩ 60° dislocation", "burgers_vector": "1/2⟨110⟩, 2.89 Å long", "line": "⟨110⟩", "glide_plane": "{111}", "defect": "interstitial N", "series": ["Interstitials at the 1/2⟨110⟩ 60° dislocation in Au, by defect", "Interstitial N at the dislocations of Au, by dislocation", "Interstitial N at the 1/2⟨110⟩ 60° dislocation in fcc elements, by host"], "definition": "The defect's energy in the perfect crystal less that at its best place found at the core, each over the same cell without it, so that a positive value means attraction. The defect is defined by the atoms added and removed, and may take any shape.", "cell": "A periodic cell of 630 atoms, 8.7 Å long along the line, has two straight dislocations of opposite sign. Each lies 22 Å from the nearest other, and the cell was strained to cancel its mean normal stresses across the line, which leaves shear stresses of up to 0.6 GPa. Like dislocations repeat every 44 Å on a glide plane, which makes a split or spread core narrower than a lone one. One dislocation takes the defect.", "method": "Plane-wave PAW DFT in our DFT code, at 0 K, with no vibrations or spin–orbit coupling. Every run has a cutoff of 330 eV (the middle of its fade, and below the program's default for many elements), with our DFT code's larger frozen core for Au, and Gaussian smearing of 0.25 eV. PBEsol relaxed the structures, at its own lattice. The values in r²SCAN and RPBE are single points on those, scaled to each one's own volume. Each supercell's energy follows our DFT code's search for lower electronic states, magnetic ones included. The reference is a perfect supercell of 243 atoms with the same length along the line. Forces are under 0.02 eV/Å, with the atoms over 12 Å across the line from the defect held, on a 1×1×2 k-mesh that is shifted by a quarter step. Half-shifted meshes of 2×2×7 and 3×3×7 in the two cells, run from the same moments with no new search, change PBEsol's binding by +0.00 eV, which is added to each method's value. They also decide between places within 0.08 eV.", "search": "At the core the learned potential PET-MAD made 72 relaxations, from unlike hollows and other places and from random leaps. DFT relaxed 4 structures: the lowest of those. The perfect crystal was searched likewise, with 2 in DFT.", "known_errors": "This kind of calculation narrowly missed its check against measurements. r²SCAN gave 9 of 13 bindings within a factor of 1.5 (median error 18%), while H in Al, N in Fe, O in Ta and Ag in Al were 36 to 70% too weak. Differences between like cases had 13 of 16 signs right, but a median error of 53%, where 50% was allowed. That covers only the hosts Al, Fe, Ni, Cu, Ag, Ta and W. In a test with embedded-atom potentials, this cell bound a vacancy 15% more strongly in Al and 26% more strongly in Cu than a cell over twice as wide. In 5 DFT repeats, a line at least half as long again changed the binding by 0.015 eV (3%) on average. In 11 random cases, a search twice as wide and from another seed changed none by over 0.03 eV (3%). On nine bindings in Al, Cu, Mo and W, eight of them in smaller cells, r²SCAN in VASP differed by 0.012 eV (2%) on average, and by at most 0.035 eV (9%). On 27 in Al, Nb and Ta it differed by 0.029 eV (4%) on average, and most for Fe, whose moments differed too: by 0.12 eV (14%) in Ta, and by 0.23 eV in Nb, where our DFT code found no binding. In 58 tests of r²SCAN, PBEsol and RPBE on small cells, these settings gave forces within 0.5% of those at 600 eV with the default cores.", "binding_energy_eV": {"PBEsol": 0.46, "r²SCAN": 0.39, "RPBE": 0.32}, "agreement": "All find attraction. They span 0.14 eV, or 36% of their mean size.", "by_place": {"about": "PBEsol's binding at each unlike place that it relaxed, on the relaxations' mesh, plus the finer meshes' change of the best place's binding. So the other rows can be 0.1 eV off.", "columns": ["x from the core's middle (Å)", "y", "the clean site's volume (% over the crystal's)", "nearest atoms", "binding (eV)"], "rows": [[-4.2, 2.4, 3.1, "4 Au at 2.09–2.11 Å", 0.46], [-7.6, 1.6, 1.3, "4 Au at 2.06–2.12 Å", 0.38], [6.2, 2.6, 3.0, "4 Au at 2.06–2.11 Å", 0.37]]}, "structures_in_PBEsol": {"about": "Of the main states. Atoms are given in Å from the guest, with z along the line, and at the core y normal to {111}. The crystal's nearest neighbours are 2.89 Å apart. An interstitial's clean site is the six nearest atoms of the clean cell. A Löwdin charge depends on its basis, and suits only a comparison of the two places.", "clean_core": {"atoms_unlike_the_crystal's_by_common_neighbour_analysis_in_2.89_ang_of_line": {"hcp": 7, "other": 5}}, "at_the_core": {"ang_from_the_core's_middle": 4.9, "side": "away from the extra half-plane (stretched)", "clean_site's_Voronoi_volume_percent_over_the_crystal's": 3.1, "nearest_atoms": "4 Au at 2.09–2.11 Å", "host_atoms_that_moved_over_0.3_bonds": 0, "Lowdin_charge_e": -0.99, "moment_added_to_the_cell_muB": 0.0, "atoms": ["N 0.00 0.00 0.00", "Au 1.34 -0.36 1.57", "Au 0.07 2.09 0.03", "Au 1.28 -0.37 -1.63", "Au -2.07 -0.36 0.01", "Au 0.76 -2.80 -0.07", "Au -1.81 -0.29 -2.89", "Au -1.81 -0.29 2.91", "Au 0.05 1.95 -2.84", "Au -1.62 -2.73 1.42", "Au -1.62 -2.73 -1.49", "Au 0.05 1.96 2.91", "Au -2.57 2.05 -1.39", "Au -2.57 2.05 1.51", "Au 2.73 2.03 -1.40", "Au 2.75 2.04 1.48", "Au 3.78 -0.28 -0.06", "Au 0.75 -2.80 2.82", "Au 0.75 -2.80 -2.96"]}, "in_the_perfect_crystal": {"nearest_atoms": "4 Au at 2.04–2.05 Å", "host_atoms_that_moved_over_0.3_bonds": 0, "Lowdin_charge_e": -1.02, "moment_added_to_the_cell_muB": 0.0, "atoms": ["N 0.00 0.00 0.00", "Au -1.04 0.71 1.61", "Au -1.02 0.72 -1.62", "Au -0.05 -2.05 -0.01", "Au 1.93 0.70 -0.03", "Au 1.63 0.61 2.87", "Au 2.47 -1.76 1.43", "Au 2.47 -1.76 -1.46", "Au -0.05 -1.76 2.88", "Au -0.05 -1.75 -2.90", "Au 0.80 2.97 1.43", "Au 1.63 0.62 -2.91", "Au 0.81 2.97 -1.46", "Au -2.55 -1.76 -1.45", "Au -2.55 -1.77 1.45", "Au -1.73 2.99 -0.01", "Au -3.42 0.62 0.00"]}}, "run_times": ["PBEsol relaxation of the host alone in the dipole's cell, with a search for lower electronic states, in our DFT code (630 atoms): 240 s on one H200.", "a search of a defect's sites and shapes, with the learned potential PET-MAD, 2 runs (243 to 630 atoms): 246 to 337 s each on 16 vCPUs (AMD EPYC).", "PBEsol relaxation of the defect in the dipole's cell, with a search for lower electronic states, in our DFT code, 4 runs (631 atoms): 166 to 173 s each on one H100.", "PBEsol single point of the host alone in the dipole's cell, on a finer mesh, in our DFT code (630 atoms): 78 s on one H200.", "PBEsol single point of the defect in the dipole's cell, on a finer mesh, in our DFT code, 2 runs (631 atoms): 158 to 159 s each on one H100.", "r²SCAN single point of the defect in the dipole's cell, with a search for lower electronic states, in our DFT code (631 atoms): 241 s on one H100.", "r²SCAN single point of the host alone in the dipole's cell, with a search for lower electronic states, in our DFT code (630 atoms): 214 s on one H100.", "RPBE single point of the defect in the dipole's cell, with a search for lower electronic states, in our DFT code (631 atoms): 152 s on one H100.", "RPBE single point of the host alone in the dipole's cell, with a search for lower electronic states, in our DFT code (630 atoms): 135 s on one H100.", "PBEsol relaxation of the host alone in the perfect supercell, with a search for lower electronic states, in our DFT code (243 atoms): 644 s on 16 vCPUs (AMD EPYC).", "PBEsol relaxation of the defect in the perfect supercell, with a search for lower electronic states, in our DFT code, 2 runs (244 atoms): 26 to 27 s each on one H100.", "PBEsol single point of the host alone in the perfect supercell, on a finer mesh, in our DFT code (243 atoms): 26 s on one H100.", "PBEsol single point of the defect in the perfect supercell, on a finer mesh, in our DFT code (244 atoms): 26 s on one H100.", "r²SCAN single point of the defect in the perfect supercell, with a search for lower electronic states, in our DFT code (244 atoms): 35 s on one H100.", "r²SCAN single point of the host alone in the perfect supercell, with a search for lower electronic states, in our DFT code (243 atoms): 846 s on 16 vCPUs (AMD EPYC).", "RPBE single point of the defect in the perfect supercell, with a search for lower electronic states, in our DFT code (244 atoms): 22 s on one H100.", "RPBE single point of the host alone in the perfect supercell, with a search for lower electronic states, in our DFT code (243 atoms): 603 s on 16 vCPUs (AMD EPYC)."]}